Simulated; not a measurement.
{"formula": "Mg4IrGe", "space_group": "C2/c", "property": "orbital make-up of the electronic states", "method": {"name": "r²SCAN, with Löwdin's projections of the states", "program": "our DFT code", "known_error": "In our tests on 61 crystals, our DFT code and VASP agreed within 0.05 eV on a centre and 1 point on a share nine times in ten, but another choice of orbitals often changes a share by 10 to 60% of itself, and typically moves a centre by 0.1 eV, or by 0.3 for an early metal's d and 0.7 for a metal's p."}, "notes": ["Our DFT code projects the states on free atoms' orbitals, made orthogonal by Löwdin's method, and our own script averages over energy, so counts and shares are approximate.", "A shell's centre is the mean energy of the middle 80% of its filled states, over all its element's atoms, and its marks are the means around their 10% and 90% points. Its count includes its share of the bonds, so a formally empty shell has one too.", "Energies are from the Fermi level, and states are counted down to −12 eV, or −17 for Ge 4s and Ge 4p. A shell may have gaps between its marks, so its centre is a mean and needn't be a level. Weight in a distant band can pull a mark far out, and the centre too.", "Densities of states are of both spins, and are converged to about 5%, except beside narrow peaks and in dips. Those at the Fermi level are averaged over about 0.1 eV, so beside a steep edge they take in its tail.", "These states are calculated without spin–orbit coupling, which would split Ir 5d."], "caution": "Some of these results are doubtful; see the notes after them.", "values": {"filled_shells": {"Ir 5d": {"electrons_per_atom": 8.7, "centre_eV": -2.43, "lower_mark_eV": -3.9, "upper_mark_eV": -0.8}, "Ge 4s": {"electrons_per_atom": 1.8, "centre_eV": -8.63, "lower_mark_eV": -9.6, "upper_mark_eV": -4.0}, "Ge 4p": {"electrons_per_atom": 4.3, "centre_eV": -2.59, "lower_mark_eV": -4.7, "upper_mark_eV": -0.9}}, "states_at_the_fermi_level_per_eV_per_atom": 0.54, "mean_states_per_eV_per_atom_in_ranges_from_the_fermi_level": {"−1.5 to 0 eV": 0.46, "−0.3 to 0 eV": 0.53, "0 to 0.3 eV": 0.47, "0 to 1.5 eV": 0.36}, "shares_at_the_fermi_level_percent": {"Ir 5d": 33, "Ge 4p": 15, "Ge 4s": 1, "the rest": 51}, "states_at_the_fermi_level_per_eV_per_atom_of_its_element": {"Ir 5d": 1.08, "Ge 4s": 0.044, "Ge 4p": 0.48}}, "structure": {"cell": {"a": 8.4, "b": 12.176, "c": 5.587, "beta": 120.22}, "sites": [["Mg", "8f", 0.1198, 0.1723, 0.0766], ["Mg", "8f", 0.2037, 0.4441, 0.2746], ["Ir", "4e", 0, 0.009, 0.25], ["Ge", "4e", 0, 0.6404, 0.25]], "relaxed_in": "r²SCAN", "starting_structure": "a guess, made by putting other elements into a known structure and scaling its cell"}, "ground_state": {"method": "r²SCAN", "program": "our DFT code", "energy_above_hull_meV_per_atom": 146, "magnetic_order": "none", "kind_of_order_is_decided_in_this_method": false}, "notes_on_the_results": {"notes": ["Within 1.5 eV of the Fermi level the density of states, per eV and atom and averaged over about 0.1 eV, is highest (0.66) at −1.45 eV. Within 1.5 eV of the Fermi level it is lowest (0.27) at the upper end of that range.", "The rest of the states lies in shells that aren't named, such as most elements' outer s, or in no orbital, as between the atoms. At the Fermi level it is so large that the named shells are a poor description. Most metals' empty p shells aren't projected on, so their neighbours' counts and shares take in part of that weight."]}, "run_times": {"this_property": ["Our DFT code, r²SCAN single point with density of states (12 atoms, 7×7×7 k-mesh, 13×13×13 k-mesh for the density of states): 62 s on 16 vCPUs (AMD EPYC)."]}}